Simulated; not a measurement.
{"film": "amorphous InGaZnO₄ of low density (4.75 g/cm³)", "defect": "one added F", "series": "Added F atoms in amorphous InGaZnO₄ of low density (4.75 g/cm³), from site to site", "method": "Plane-wave PAW DFT in our DFT code, at the one k-point (¼, ¼, ¼) and at the film's own fixed lattice. r²SCAN found the structures, with the middle of a smooth cutoff at 330 eV in the searches and then at 540 eV. HSE06, DD-PBE0 and HISS are single points at those structures, at 510 eV. DD-PBE0 has 1/ε∞ = 0.337 of exact exchange, by the film's calculated ε∞, and HISS is a double range-separated hybrid. An even number of electrons was relaxed without spin, and then tested for a lower magnetic state in r²SCAN, but not in the hybrids. \"HSE06, relaxed\" is no single point, but has each structure converged again in HSE06. At each charge DFT relaxed starting structures about the site. Where a first round of those gave a form of the wanted sort, with an even number of electrons, a learned potential proposed more. The lowest form of that sort was taken, which needn't be the lowest in the cell. Where hops were searched, it then settled, step by step, into any lower minimum that it reaches with its charge kept, either over less than 0.2 eV or, if that minimum is no hop away, by a way no higher than its lowest hop. The film wasn't annealed about it. Only the ion F⁻ was searched, between the film's atoms or in the place of an O that it pushes out. The first starts lay within about 3.5 Å of the chosen O, and were followed wherever they relaxed to. A hop moves the defect by over 1.5 Å, or changes which anions are bonded to each other. It keeps its charge all the way, and in r²SCAN has a barrier back of at least 0.15 eV. Ways on which the charge leaves for a band weren't aimed at, and don't count. A move of under 2.5 Å counts only if the ion both loses a metal and gains one. Changing places with an O was hardly searched. A hop may only cross the void that it's in, and leaving that can take several times as much, so the lowest doesn't show how mobile it is. A hop's barrier is r²SCAN's highest saddle over the start, with no zero-point energy or correction for images. Where it has several, those within 0.1 eV of that one were tested too, and some lower ones, as where its prefactor is large. Its rate adds the waiting time over any of them that lengthens the wait by a quarter or more in some method. An untested one may still be the slowest. A rate is along that one way, and counts no time in any minimum but the start. A hop's end may fall further. A single hop may be undone, so these aren't the activation energies of diffusion. Climbing-image nudged elastic bands (NEBs) ran towards the likeliest neighbouring minima. A saddle was sought at each hump, and any that converged was relaxed down both sides, until saddles, or NEBs with no hump, joined the two ends, or a few rounds had run. The lowest hops found are given, with each sort of end in turn. Rates are from harmonic transition-state theory with quantum modes and no thermal expansion, times Skodje and Truhlar's tunnelling factor for a parabolic barrier. A prefactor is one saddle's rate divided by exp(−barrier/kT), so it includes the zero-point energy, which the barrier leaves out. Every method's rate has r²SCAN's prefactor, in which any other mode within 15 cm⁻¹ of zero counts as 15. The modes are the whole cell's, at the lower cutoff. Structures and charges are r²SCAN's. A way that was still unjoined after a few rounds of NEBs was dropped, unless those put it under every joined hop, in which case more were run. In, Ga and Zn count as bonded to O, F or N within 2.65, 2.35 and 2.5 Å, and to Cl within 0.35 more. Two anions are bonded within 2.1 Å, or 2.3 with Cl. A metal's count of O leaves out an added O₂. Its bond to O is broken or made if it passes that length by 0.15 Å on both sides.", "film's_making": "The film is modelled by 8 cubic, periodic and stoichiometric cells of 168 atoms, with no surface and no hydrogen of their own. A learned potential cooled each from a melt, at 10 K/ps from 1,900 to 700 K, in a swollen box that it then released, which left it less dense, with wider voids. r²SCAN relaxed the cells to zero pressure, though a cube keeps a shear stress of about 1 GPa, and aged them: it put a vacancy (neutral, and +2) or a proton at each O, or a hydride beside each metal atom, relaxed, undid that and relaxed again, and kept any form that was over 0.04 eV lower with no O–O or metal–metal bond. A wider search can still find lower ones. A sputtered or ALD film isn't made so, and its structure may differ.", "known_errors": "At 14 sites of seven such defects in two compositions, r²SCAN's search was repeated with about twice the starts and paths. Two, of F and Cl in an O's place, found lower starts and hadn't ended. Of the others' 14 lowest barriers, eight stayed within 0.05 eV, and six fell, by 3 to 23%, so a lower hop is often missed. Converged again in cells four times as large, in r²SCAN at the lower cutoff, 13 barriers moved by 0.06 eV (root mean square; 4% of their mean), and one of them by about 20%. Another, which moves 26 atoms, didn't converge there. At the same structures, 94 r²SCAN barriers, none of them O₂'s, differed in VASP by 0.05 eV (root mean square; 4% of their mean), and the oxide ion's by 9%. Against the RPA at the same structures, 131 barriers of F, Cl, N₂ and the oxide ion differed by 8% in r²SCAN, 4% in HSE06, 5% in DD-PBE0 and 14% in HISS (root mean squares, over their mean of 1.3 eV). These defects' prefactors weren't tested, and nor was the harmonic approximation.", "lab_check": "We know of no measured barrier or rate that is surely this defect's, so these values are unchecked.", "cell": {"atoms": "In24 Ga24 Zn24 O96", "side_Å": 13.74, "film's_density_g/cm³": 4.75}, "site": "cell 7, site 148, an O that was chosen at random, apart from its cell's others", "charges": [{"charge": "−1", "start": {"it_is": "a fluoride ion", "its_anions": [{"atom": "F", "its_metals_(and_how_many_O_each_has)": "In at 2.14 Å (4 O), In at 2.22 Å (4 O), Ga at 2.34 Å (4 O)", "Bader_charge_e": -0.81}]}, "search": "21 relaxations at neighbouring places, 12 NEBs and 10 saddles, some of which may be the same", "hops": [{"hop": "F moves to another place", "its_move_Å": 4.08, "its_metals": {"kept": "In", "lost": "InGa", "gained": "In"}, "saddles_on_the_way": 1, "film's_change": {"furthest_move": "F by 4.08 Å", "move_over_0.5_Å": "1 F", "bonds_made": "1 In–O"}, "saddle": {"its_unstable_mode_moves_most": "F", "its_anions": [{"atom": "F", "its_metals_(and_how_many_O_each_has)": "In at 2.03 Å (4 O)", "Bader_charge_e": -0.78}], "atoms_within_3.5_Å_of_the_moving_F_xyz": "F 0.00 0.00 0.00; In 1.74 -0.97 0.39; O 2.11 -0.26 -1.59; O 0.69 -1.99 1.89; O -1.75 -2.29 0.04; Ga 0.81 -0.58 -2.83; Ga -1.08 -2.44 1.76; O -0.04 1.00 -3.21; O -0.67 -1.76 -2.90; O 3.06 0.08 1.61", "imaginary_wavenumber_cm⁻¹": 66}, "end": {"it_is": "a fluoride ion", "its_anions": [{"atom": "F", "its_metals_(and_how_many_O_each_has)": "In at 2.18 Å (4 O), In at 2.19 Å (4 O)", "Bader_charge_e": -0.78}]}, "end_over_the_start_eV": {"r²SCAN": 1.0, "HSE06": 0.98, "DD-PBE0": 1.01, "HISS": 1.03, "HSE06, relaxed": 0.98}, "barrier_eV": {"r²SCAN": 1.53, "HSE06": 1.52, "DD-PBE0": 1.59, "HISS": 1.64, "HSE06, relaxed": 1.51}, "barrier's_range_across_methods": {"eV": 0.13, "percent_of_their_mean": 8}, "zero-point_change_eV": -0.03, "rates": {"100 °C": {"prefactor_THz": 30.0, "log10_of_the_rate_per_second": {"r²SCAN": -7.3, "HSE06": -7.0, "DD-PBE0": -8.0, "HISS": -8.7, "HSE06, relaxed": -7.0}, "range_in_decades": 1.8}, "250 °C": {"prefactor_THz": 28.0, "log10_of_the_rate_per_second": {"r²SCAN": -1.3, "HSE06": -1.1, "DD-PBE0": -1.9, "HISS": -2.4, "HSE06, relaxed": -1.1}, "range_in_decades": 1.3}, "400 °C": {"prefactor_THz": 28.0, "log10_of_the_rate_per_second": {"r²SCAN": 2.0, "HSE06": 2.1, "DD-PBE0": 1.5, "HISS": 1.1, "HSE06, relaxed": 2.1}, "range_in_decades": 1.0}}}, {"hop": "F moves to another place", "its_move_Å": 3.11, "its_metals": {"kept": "none", "lost": "In2Ga", "gained": "InGa"}, "saddles_on_the_way": 1, "film's_change": {"furthest_move": "F by 3.11 Å", "move_over_0.5_Å": "1 F", "bonds_made": "1 In–O"}, "saddle": {"its_unstable_mode_moves_most": "F", "its_anions": [{"atom": "F", "its_metals_(and_how_many_O_each_has)": "Ga at 2.01 Å (3 O), In at 2.18 Å (4 O)", "Bader_charge_e": -0.8}], "atoms_within_3.5_Å_of_the_moving_F_xyz": "F 0.00 0.00 0.00; Ga -0.95 -0.97 -1.48; In 2.03 -0.22 -0.78; O -1.49 1.41 -1.51; O 0.70 -0.95 -2.26; O 0.14 -0.07 2.57; O -1.08 -2.34 -0.21; In -1.44 -1.75 1.75; O 2.69 1.13 0.58; Ga -2.37 2.09 -0.07; Zn 0.65 -3.13 0.14; O -1.46 2.47 1.48; O 2.44 -2.15 -0.11; Zn 2.20 0.50 2.35", "imaginary_wavenumber_cm⁻¹": 72}, "end": {"it_is": "a fluoride ion", "its_anions": [{"atom": "F", "its_metals_(and_how_many_O_each_has)": "In at 2.10 Å (4 O), Ga at 2.14 Å (4 O)", "Bader_charge_e": -0.8}]}, "end_over_the_start_eV": {"r²SCAN": 1.56, "HSE06": 1.59, "DD-PBE0": 1.66, "HISS": 1.72}, "barrier_eV": {"r²SCAN": 1.72, "HSE06": 1.78, "DD-PBE0": 1.86, "HISS": 1.95, "HSE06, relaxed": 1.78}, "barrier's_range_across_methods": {"eV": 0.23, "percent_of_their_mean": 13}, "zero-point_change_eV": -0.03, "rates": {"100 °C": {"prefactor_THz": 18.0, "log10_of_the_rate_per_second": {"r²SCAN": -9.9, "HSE06": -10.8, "DD-PBE0": -11.9, "HISS": -13.0, "HSE06, relaxed": -10.8}, "range_in_decades": 3.1}, "250 °C": {"prefactor_THz": 17.0, "log10_of_the_rate_per_second": {"r²SCAN": -3.3, "HSE06": -3.9, "DD-PBE0": -4.7, "HISS": -5.5, "HSE06, relaxed": -3.9}, "range_in_decades": 2.2}, "400 °C": {"prefactor_THz": 16.0, "log10_of_the_rate_per_second": {"r²SCAN": 0.3, "HSE06": -0.1, "DD-PBE0": -0.7, "HISS": -1.4, "HSE06, relaxed": -0.1}, "range_in_decades": 1.7}}, "notes": ["At the end, relaxing in HSE06 led to another structure, with a move of 1.4 Å, so that has no value."]}], "barriers_of_the_other_hops_that_were_found,_in_r²SCAN_at_the_lower_cutoff_eV": [1.78, 2.79]}], "note_on_the_runs": "A run of rough relaxations has up to four, with the time of all and the steps of the longest.", "run_times": ["rough r²SCAN relaxations of a search, in our DFT code, 6 runs (169 atoms): 205 to 1,265 s each on 4 vCPUs (AMD EPYC, Intel Xeon).", "rough r²SCAN bands, with their saddles and descents, in our DFT code, 12 runs (169 atoms): 652 to 5,880 s each on 4 vCPUs (AMD EPYC, Intel Xeon).", "r²SCAN saddle search and single point, in our DFT code, 2 runs (169 atoms): 336 to 392 s each on 8 vCPUs (AMD EPYC, Intel Xeon).", "single points in HSE06, DD-PBE0, HISS, with the search for lower states, in our DFT code, 4 runs (169 atoms): 43 to 58 s each on one H100.", "HSE06 saddle search and single point, in our DFT code, 2 runs (169 atoms): 38 to 40 s each on one H100.", "r²SCAN relaxation and single point, in our DFT code, 2 runs (169 atoms): 190 to 301 s each on 8 vCPUs (AMD EPYC, Intel Xeon).", "HSE06 relaxation and single point, in our DFT code, 2 runs (169 atoms): 29 to 33 s each on one H100.", "the whole cell's rough r²SCAN force constants, by finite differences, in our DFT code, 3 runs (169 atoms): 275 to 291 s each on one H100."]}